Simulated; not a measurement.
{"property": "local vibrational modes of a defect", "host": "Hf₀.₅Zr₀.₅O₂ in hafnia's polar orthorhombic form, with Hf and Zr in alternate (001) planes", "formula": "HfZrO4", "defect": "Al on a site of Hf paired with C on a site of O", "symbol": "Al_Hf–C_O", "charge": "+3", "space_group_of_the_host": "Pc", "series": ["Local modes of C on a site of O paired with another defect, in Hf₀.₅Zr₀.₅O₂ in hafnia's polar orthorhombic form, with Hf and Zr in alternate (001) planes", "Local modes of Al_Hf–C_O in Hf₀.₅Zr₀.₅O₂ in hafnia's polar orthorhombic form, with Hf and Zr in alternate (001) planes, by charge", "Local modes of Al_Hf–C_O(+3) across hosts"], "method": "Every value is calculated by DFT, and not measured, in the plane-wave PAW program VASP 6.6.1, and is in the meta-GGA r²SCAN unless it's under another method's name. The cell has 96 sites, on the lattice of r²SCAN in our DFT code, with one mean-value k-point, a cutoff of 500 eV and the PAW files Al, C_GW_new, Hf_sv_GW, O_GW_new and Zr_sv_GW. Its charge has a uniform background, and its forces no correction for that. Each run began with a rough one in PBEsol, from neutral atoms, whose mismatch in charge can set off a BRMIX warning there. The form and spin that it starts from were the lowest at this charge in HSE06, in a search of many sites, shapes and spins in our DFT code, on an earlier build, in which this charge is stable for some Fermi levels. That leaves out states whose carrier spreads into the host's bands. Such a search misses a lower form in about 4% of cases. r²SCAN relaxed that start, and moved each light atom (C#2 and Al#1) by ±0.02 Å along three axes. The other force constants began as the perfect supercell's in r²SCAN, with guessed springs for new bonds. Those that a local mode needs were then calculated, by further moves along it, until at least 95% of it lay along calculated moves. That analysis is by our own code. To compare methods, the screened hybrid HSE06 and the GGAs PBEsol and RPBE were each set to relax the defect in that cell, and to move it there along the highest of those modes, up to three (only the highest of a degenerate set), allowing for a small change in their shape. All keep that one lattice. Each method's own would change its values. There is no dispersion term, spin–orbit coupling, temperature or zero-point expansion of the lattice.", "lab_check": "For modes of heavier atoms, r²SCAN passed a check against 45 measured lines in semiconductors, with none in an oxide. It found no mode for one. Its harmonic values of the rest were 2.0% off on average and 9% at worst, and its changes between defects in one host were 8% off, with the right sign in 269 of the 270 that were over 3%. HSE06 was about 2% off, and PBEsol and RPBE 3 to 4% too low. Over both H and heavier atoms, 45 isotope shifts were 4.6% off. Most of the measured lines were read in abstracts, reviews and tables, and no mode in a gap of the host's bands was among them.", "known_error": "In 95 defects in oxides, nitrides and other crystals with wide gaps, a cell of about twice this size changed local modes by 0.5% on average and 2.6% at most, but for one that relaxed otherwise. A 2×2×2 k-mesh changed those of about 120 defects by 0.2% on average and 3% at most. Harder PAW files at 950 eV changed 115 defects' modes by 0.5% on average and 7% at most. Moving every atom changed three defects' by at most 0.2%. A mode near a band's edge can count as local in one cell and not in another, and one can be missed if it's weakly localised, above all in a gap, or if it lies mostly on a displaced neighbour. Under 1,000 cm⁻¹ HSE06's values, which come from its forces, are now and then rough. ", "definitions": "A local mode here lies outside the perfect crystal's phonon bands (over 1% above their top, or in a gap and 2.5% clear of them), and has at least 30% of its kinetic energy on the light atoms and their neighbours. The defect's other atoms may have modes of their own, which are given apart, and only where they were calculated and lie over 2% above the bands. The point group is that of the atoms within about 3 Å of the defect, to 0.05 Å. Modes that it makes degenerate are given as one, at their mean, since the cell's shape and its k-points can split them, and can lower the point group too. Wavenumbers are harmonic unless they're called anharmonic, and are for each element's commonest isotope. Whether a mode shows in infrared absorption or Raman scattering isn't calculated. A light atom's force constants and own wavenumbers are with every other atom held, along its three principal axes, and aren't lines of a spectrum. Its quartiles are those of the wavenumbers among which its kinetic energy along that axis is shared once all atoms move. Inside the host's bands these are rough, since they rest mostly on the perfect crystal's force constants, and are no sharp lines. A small v is a vacancy.", "structure_in_r²SCAN": {"shape": "One Al lies between the sites, with 5 O at 1.80 to 2.31 Å, 1 C at 1.96 Å, 1 Hf at 2.89 Å and 1 Zr at 2.90 Å. One C lies between the sites, with 2 O at 1.29 to 1.30 Å and 1 Al at 1.96 Å. A 7-fold site of Hf is empty, 1.02 Å from the Al and 1.02 Å from the C. A 3-fold site of O is empty, 2.86 Å from the Al and 2.02 Å from the C. The two empty sites are 2.04 Å apart. Those two atoms are 1.96 Å apart.", "point_group": "C1", "atoms_Å": {"Al#1": "0.000 0.000 0.000", "C#2": "0.805 1.761 0.320", "O#3": "1.768 2.149 -0.443", "O#4": "0.813 2.197 1.549", "O#5": "-1.212 -0.074 1.334", "O#6": "1.283 -0.447 -1.235", "O#7": "-1.409 -0.029 -1.206", "O#8": "1.366 -0.434 1.300", "Hf#9": "-2.544 -1.374 0.099", "Zr#10": "-0.142 -1.365 -2.556"}, "largest_force_left_eV/Å": 0.008}, "electrons_in_r²SCAN": {"net_spin_μB": 0, "least_gap_within_one_spin_at_the_k_point_eV": 3.52, "energies_of_other_net_spins_above_it_unrelaxed_eV": {"2 μB": 2.89}}, "top_of_the_host's_phonon_bands_in_r²SCAN": "784 cm⁻¹, from the force constants of a perfect cell of 144 sites. Those lack the long-range field of the longest longitudinal optical waves, which may lie higher, or in a gap. Without that field a gap among the optical bands can also close, and a mode in it then isn't listed.", "local_modes": [{"r²SCAN_wavenumber_cm⁻¹": 1376, "degeneracy": 1, "lies": "76% above the host's phonon bands", "shares_of_its_kinetic_energy": {"C#2": 0.61, "O#3": 0.29, "O#4": 0.08}, "moves_for_a_longest_of_1": {"Al#1": "0.03 0.08 0.02", "C#2": "-0.78 -0.62 -0.02", "O#3": "0.47 0.25 -0.27", "O#4": "0.06 0.15 0.28"}, "changes_of_bonds_with_those_moves": {"C#2–O#3": 1.35, "C#2–O#4": 0.55, "Al#1–C#2": -0.97}, "isotopes_in_r²SCAN": [{"change": "¹³C in place of ¹²C at C#2", "wavenumber_cm⁻¹": 1344, "shift_cm⁻¹": -32.4}, {"change": "¹⁸O in place of ¹⁶O at O#3", "wavenumber_cm⁻¹": 1355, "shift_cm⁻¹": -21.3}], "by_method_cm⁻¹": {"r²SCAN": 1376, "HSE06": 1428, "PBEsol": 1348, "RPBE": 1346}, "methods'_range_as_%_of_their_mean": 6.0}, {"r²SCAN_wavenumber_cm⁻¹": 1276, "degeneracy": 1, "lies": "63% above the host's phonon bands", "motion": "C#2 moves to and fro between O#3 and O#4, lengthening one distance as it shortens the other: an asymmetric stretch.", "shares_of_its_kinetic_energy": {"C#2": 0.67, "O#4": 0.25, "O#3": 0.07}, "moves_for_a_longest_of_1": {"C#2": "0.22 -0.22 -0.95", "O#3": "-0.19 -0.07 0.20", "O#4": "0.00 0.22 0.48"}, "changes_of_bonds_with_those_moves": {"C#2–O#3": -0.94, "C#2–O#4": 1.5, "Al#1–C#2": -0.29}, "isotopes_in_r²SCAN": [{"change": "¹³C in place of ¹²C at C#2", "wavenumber_cm⁻¹": 1243, "shift_cm⁻¹": -33.2}, {"change": "¹⁸O in place of ¹⁶O at O#4", "wavenumber_cm⁻¹": 1258, "shift_cm⁻¹": -18.4}], "by_method_cm⁻¹": {"r²SCAN": 1276, "HSE06": 1342, "PBEsol": 1274, "RPBE": 1254}, "methods'_range_as_%_of_their_mean": 6.9}, {"r²SCAN_wavenumber_cm⁻¹": 811, "degeneracy": 1, "lies": "3% above the host's phonon bands, but so near them that the longest longitudinal optical waves, which the cell lacks, may reach it", "shares_of_its_kinetic_energy": {"O#4": 0.38, "O#3": 0.36, "C#2": 0.18, "Al#1": 0.05}, "moves_for_a_longest_of_1": {"Al#1": "-0.17 -0.22 -0.02", "C#2": "0.38 0.68 0.19", "O#3": "0.31 -0.15 -0.91", "O#4": "-0.52 0.11 0.85", "O#5": "0.05 0.04 -0.03", "O#6": "0.07 0.02 -0.06"}, "changes_of_bonds_with_those_moves": {"C#2–O#3": 0.36, "C#2–O#4": 0.42, "Al#1–C#2": 1.07, "Al#1–O#5": -0.16, "Al#1–O#6": 0.13, "Al#1–O#7": -0.16, "Al#1–O#8": 0.11, "Al#1–Hf#9": -0.26, "Al#1–Zr#10": -0.14}, "isotopes_in_r²SCAN": [{"change": "¹³C in place of ¹²C at C#2", "wavenumber_cm⁻¹": 805, "shift_cm⁻¹": -6.0}], "by_method_cm⁻¹": {"r²SCAN": 811, "HSE06": 824, "PBEsol": 787, "RPBE": 792}, "methods'_range_as_%_of_their_mean": 4.6}], "light_atoms_in_r²SCAN": [{"atom": "C#2", "neighbours_Å": {"O#3": 1.289, "O#4": 1.304, "Al#1": 1.963}, "principal_axes": [{"axis": "0.75 0.66 0.10", "force_constant_eV/Å²": 57.1, "own_wavenumber_cm⁻¹": 1137, "quartiles_cm⁻¹": [810, 1380, 1380]}, {"axis": "-0.28 0.17 0.94", "force_constant_eV/Å²": 49.9, "own_wavenumber_cm⁻¹": 1063, "quartiles_cm⁻¹": [440, 1280, 1280]}, {"axis": "-0.60 0.73 -0.31", "force_constant_eV/Å²": 11.8, "own_wavenumber_cm⁻¹": 517, "quartiles_cm⁻¹": [430, 560, 570]}]}, {"atom": "Al#1", "neighbours_Å": {"O#5": 1.804, "O#6": 1.836, "O#7": 1.855, "O#8": 1.935, "C#2": 1.963, "Hf#9": 2.893, "Zr#10": 2.901}, "principal_axes": [{"axis": "-0.77 -0.18 0.61", "force_constant_eV/Å²": 30.2, "own_wavenumber_cm⁻¹": 552, "quartiles_cm⁻¹": [390, 540, 680]}, {"axis": "0.45 0.52 0.73", "force_constant_eV/Å²": 24.4, "own_wavenumber_cm⁻¹": 496, "quartiles_cm⁻¹": [380, 460, 570]}, {"axis": "-0.44 0.84 -0.32", "force_constant_eV/Å²": 14.3, "own_wavenumber_cm⁻¹": 380, "quartiles_cm⁻¹": [230, 330, 440]}]}], "bonds_by_method_Å": {"mean from C#2 to O#3 and O#4": {"r²SCAN": 1.296, "HSE06": 1.287, "PBEsol": 1.3, "RPBE": 1.305}, "mean from Al#1 to O#5, O#6 and O#7": {"r²SCAN": 1.832, "HSE06": 1.832, "PBEsol": 1.844, "RPBE": 1.841}}, "host_crystal": {"primitive_cell_Å": ["0.0000 5.0511 0.0000", "-0.0077 0.0000 5.0781", "5.2654 0.0000 -0.0080"], "supercell_matrices": {"96 sites": [[0, 0, 2], [1, 2, 0], [-2, 0, 1]]}}, "run_times": ["r²SCAN relaxation, force constants and local modes, in VASP, in the small cell (96 atoms): 6,914 s on 16 vCPUs (Intel Xeon).", "HSE06 relaxation and displacements, in VASP, in the small cell (96 atoms): 14,177 s on 32 vCPUs (AMD EPYC).", "PBEsol relaxation and displacements, in VASP, in the small cell (96 atoms): 1,644 s on 16 vCPUs (AMD EPYC).", "RPBE relaxation and displacements, in VASP, in the small cell (96 atoms): 2,316 s on 16 vCPUs (AMD EPYC).", "r²SCAN single point at another spin, in VASP, in the small cell (96 atoms): 410 s on 16 vCPUs (AMD EPYC)."]}